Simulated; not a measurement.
{"series": "Core-level shifts of the host's atoms around a guest on a site of Si next to Cl on a site of C in 4H-SiC", "what_changes": "the guest and the charge, and with them at times the shape or the kind of site", "about": "These values are gathered from the members' own records, and the series may have further members that aren't given here. A pair of members is compared in the methods that have both. The methods disagree on it if two put it in opposite orders, each by more than any stated margin, and it's otherwise too close to tell if one is within that margin. Signs are counted likewise. A percentage is null where the mean size is within the margin. Agreement between methods doesn't show that they're right.", "quantities": [{"quantity": "the C 1s shift of any C that is bonded to H, or else of the defect's own C, or else of the one whose bonds it changes most, or if our count of bonds finds none, of the one within 5.5 Å that has the largest initial-state shift, against its own site in the perfect crystal (or, if it's on none, the mean of the sites), in eV", "methods_and_checks": ["Each is a ΔSCF shift in VASP, with a whole core hole, on r²SCAN's structure in a cell of 160 sites, and is positive for a higher binding energy. A small v is a vacancy. This method missed its lab check: r²SCAN's shifts of hosts' atoms were a mean 56% off those measured for the same bonds at surfaces, at interfaces and in films, mostly too large at charged defects and too small at neutral ones, and its shifts of guests were 89% off. That of Si–H in silicon had the wrong sign, and no metal's line was checked."], "members": [{"member": "Al_Si–Cl_C(+2)", "note": "The C is on or near a site of its own, 1.9 Å from the nearest part of the defect, and has 3 Si at 1.85 to 1.88 Å and 1 Al at 1.91 Å. The site of Si that holds Al is of kind 1 of 2, which has 4 C at 1.88 to 1.89 Å in the perfect crystal. The site of C that holds Cl is of kind 2 of 2, which has 4 Si at 1.89 Å in the perfect crystal.", "r²SCAN": 0.15, "HSE06": 0.15, "PBEsol": 0.18}, {"member": "As_Si–Cl_C(+2)", "note": "The C is on or near a site of its own, 1.9 Å from the nearest part of the defect, and has 3 Si at 1.88 to 1.91 Å and 1 As at 1.91 Å. The site of Si that holds As is of kind 2 of 2, which has 4 C at 1.89 to 1.90 Å in the perfect crystal. The site of C that holds Cl is of kind 2 of 2, which has 4 Si at 1.89 Å in the perfect crystal.", "r²SCAN": 1.2, "HSE06": 1.22, "PBEsol": 1.18}, {"member": "B_Si–Cl_C(+2)", "note": "The C is on or near a site of its own, 1.6 Å from the nearest part of the defect, and has 1 B at 1.64 Å and 3 Si at 1.90 to 1.93 Å. The site of Si that holds B is of kind 1 of 2, which has 4 C at 1.88 to 1.89 Å in the perfect crystal. The site of C that holds Cl is of kind 1 of 2, which has 4 Si at 1.88 to 1.90 Å in the perfect crystal.", "r²SCAN": 0.85, "HSE06": 0.86, "PBEsol": 0.82}, {"member": "Be_Si–Cl_C(+1)", "note": "The C is on or near a site of its own, 1.8 Å from the nearest part of the defect, and has 1 Be at 1.80 Å and 3 Si at 1.85 Å. The site of C that holds Cl is of kind 2 of 2, which has 4 Si at 1.89 Å in the perfect crystal. The site of Si that holds Be is of kind 2 of 2, which has 4 C at 1.89 to 1.90 Å in the perfect crystal. Another C's initial-state shift in r²SCAN is the other way, +0.76 eV against this one's -0.50.", "r²SCAN": -0.49, "HSE06": -0.5, "PBEsol": -0.44}], "agreement": {"margin": 0.1, "all methods": {"on_each_member's_sign": {"agree": 4, "disagree": 0}, "on_each_pair's_order": {"agree": 6, "disagree": 0}}, "HSE06 against r²SCAN": {"on_each_member's_sign": {"agree": 4, "disagree": 0}, "on_each_pair's_order": {"agree": 6, "disagree": 0}, "mean_difference": 0.005, "mean_absolute_difference_as_percent_of_the_mean_size": 1.5, "mean_absolute_difference_in_changes_between_members_as_percent_of_their_mean_size": 1.7}, "PBEsol against r²SCAN": {"on_each_member's_sign": {"agree": 4, "disagree": 0}, "on_each_pair's_order": {"agree": 6, "disagree": 0}, "mean_difference": 0.0075, "mean_absolute_difference_as_percent_of_the_mean_size": 4.8, "mean_absolute_difference_in_changes_between_members_as_percent_of_their_mean_size": 5.0}}}, {"quantity": "the Si 2p shift of the defect's own Si, or else of the one whose bonds it changes most, or if our count of bonds finds none, of the one within 5.5 Å that has the largest initial-state shift, against its own site in the perfect crystal (or, if it's on none, the mean of the sites), in eV", "methods_and_checks": ["Each is a ΔSCF shift in VASP, with a whole core hole, on r²SCAN's structure in a cell of 160 sites, and is positive for a higher binding energy. A small v is a vacancy. This method missed its lab check: r²SCAN's shifts of hosts' atoms were a mean 56% off those measured for the same bonds at surfaces, at interfaces and in films, mostly too large at charged defects and too small at neutral ones, and its shifts of guests were 89% off. That of Si–H in silicon had the wrong sign, and no metal's line was checked. In our tests on a few gas molecules, the frozen core of this PAW file for Si made Si 2p shifts about 10% larger than all-electron ΔSCF's in PySCF with bonds to F or Cl, and about 20% with bonds to O."], "members": [{"member": "Al_Si–Cl_C(-2)", "note": "The Si is on or near a site of its own, 2.6 Å from the nearest part of the defect, and has 3 C at 1.85 Å and 3 Si at 2.47 to 2.49 Å. The site of C that holds Cl is of kind 1 of 2, which has 4 Si at 1.88 to 1.90 Å in the perfect crystal. The site of Si that holds Al is of kind 1 of 2, which has 4 C at 1.88 to 1.89 Å in the perfect crystal.", "r²SCAN": -1.72, "HSE06": -1.78, "PBEsol": -1.57}, {"member": "Al_Si–Cl_C(0)", "note": "The Si is on or near a site of its own, 2.6 Å from the nearest part of the defect, and has 3 C at 1.85 Å and 3 Si at 2.48 to 2.50 Å. The site of Si that holds Al is of kind 2 of 2, which has 4 C at 1.89 to 1.90 Å in the perfect crystal. The site of C that holds Cl is of kind 1 of 2, which has 4 Si at 1.88 to 1.90 Å in the perfect crystal. Another Si's initial-state shift in r²SCAN is the other way, +1.01 eV against this one's -0.62.", "r²SCAN": -1.15, "HSE06": -1.23, "PBEsol": -0.97}, {"member": "As_Si–Cl_C(0)", "note": "The Si is on or near a site of its own, 2.6 Å from the nearest part of the defect, and has 3 C at 1.85 Å and 3 Si at 2.48 to 2.50 Å. The site of Si that holds As is of kind 2 of 2, which has 4 C at 1.89 to 1.90 Å in the perfect crystal. The site of C that holds Cl is of kind 1 of 2, which has 4 Si at 1.88 to 1.90 Å in the perfect crystal. Another Si's initial-state shift in r²SCAN is the other way, +0.99 eV against this one's -0.61.", "r²SCAN": -1.12, "HSE06": -1.19, "PBEsol": -0.94}, {"member": "B_Si–Cl_C(0)", "note": "The Si is on or near a site of its own, 2.6 Å from the nearest part of the defect, and has 3 C at 1.85 Å and 3 Si at 2.48 to 2.49 Å. The site of C that holds Cl is of kind 1 of 2, which has 4 Si at 1.88 to 1.90 Å in the perfect crystal. The site of Si that holds B is of kind 1 of 2, which has 4 C at 1.88 to 1.89 Å in the perfect crystal. Another Si's initial-state shift in r²SCAN is the other way, +0.98 eV against this one's -0.70.", "r²SCAN": -1.2, "HSE06": -1.27, "PBEsol": -1.02}, {"member": "Be_Si–Cl_C(-1)", "note": "The Si is on or near a site of its own, 2.6 Å from the nearest part of the defect, and has 3 C at 1.85 Å and 3 Si at 2.47 to 2.49 Å. The site of Si that holds Be is of kind 1 of 2, which has 4 C at 1.88 to 1.89 Å in the perfect crystal. The site of C that holds Cl is of kind 1 of 2, which has 4 Si at 1.88 to 1.90 Å in the perfect crystal.", "r²SCAN": -1.46, "HSE06": -1.53, "PBEsol": -1.3}], "agreement": {"margin": 0.1, "all methods": {"on_each_member's_sign": {"agree": 5, "disagree": 0}, "on_each_pair's_order": {"agree": 7, "disagree": 0, "too_close_to_tell": 3}}, "HSE06 against r²SCAN": {"on_each_member's_sign": {"agree": 5, "disagree": 0}, "on_each_pair's_order": {"agree": 7, "disagree": 0, "too_close_to_tell": 3}, "mean_difference": -0.07, "mean_absolute_difference_as_percent_of_the_mean_size": 5.3, "mean_absolute_difference_in_changes_between_members_as_percent_of_their_mean_size": 2.6}, "PBEsol against r²SCAN": {"on_each_member's_sign": {"agree": 5, "disagree": 0}, "on_each_pair's_order": {"agree": 7, "disagree": 0, "too_close_to_tell": 3}, "mean_difference": 0.17, "mean_absolute_difference_as_percent_of_the_mean_size": 12.8, "mean_absolute_difference_in_changes_between_members_as_percent_of_their_mean_size": 5.3}}}]}